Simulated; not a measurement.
{"material": "amorphous Mg₅₇Si₄₃ oxide", "family": "silicate, aluminate and oxynitride glasses", "design": {"Al": 0, "Mg": 57, "Sr": 0, "La": 0, "Y": 0, "Sc": 0, "Ta": 0, "Ti": 0, "nitrogen": 0}, "nominal_atomic_percent": {"Mg": 23.46, "Si": 17.7, "O": 58.85}, "method": "One small cell of this glass, which a learned potential quenched from the melt. r²SCAN in the DFT code relaxed the atoms without spin, in a cell whose volume the potential had set, and HSE06 was run on the result. A gap lies between a cell's highest filled and lowest empty levels at Γ, so tail and defect states count. The formation energy is from the elements' crystals and O₂ and N₂ molecules, with no correction. The quench is many orders of magnitude faster than any real melt's, and the glass has no hydrogen or pores, so a deposited film may be denser or lighter. This composition may crystallise or unmix when it is really melted.", "check_against_measurements": "None of these values has been checked against measurements.", "atoms_in_the_cell": {"Mg": 19, "O": 47, "Si": 14}, "shows_crystalline_order": false, "formation_energy_ev_per_atom": -2.927, "r2scan_gap_ev": 4.483, "hse06_gap_ev": 5.567, "relaxation": {"converged": true, "steps": 4, "energy_change_ev": -0.056, "largest_force_left_ev_per_angstrom": 0.049}, "structure_from_the_learned_potential": {"cubic_cell_side_angstrom": 9.956, "positions_angstrom": {"Mg": [[8.704, 6.001, 8.926], [8.278, 1.308, 9.653], [2.121, 0.928, 6.988], [8.017, 5.976, 2.464], [3.636, 8.215, 8.225], [0.076, 8.572, 7.923], [8.711, 5.926, 5.407], [3.147, 2.736, 9.858], [5.688, 5.17, 4.745], [0.557, 8.461, 3.617], [6.436, 3.552, 0.812], [7.744, 0.501, 2.798], [8.072, 0.821, 6.322], [4.916, 1.831, 5.57], [3.077, 5.414, 9.885], [3.59, 8.153, 2.003], [6.798, 3.554, 7.093], [3.072, 2.976, 3.91], [0.804, 1.469, 1.973]], "O": [[1.621, 4.224, 0.83], [6.366, 3.245, 5.009], [3.121, 8.715, 0.149], [5.696, 5.245, 6.684], [9.88, 4.306, 8.808], [4.91, 8.613, 3.902], [0.757, 9.355, 1.145], [1.245, 2.321, 3.778], [9.103, 7.681, 2.362], [3.004, 4.097, 8.407], [0.456, 0.519, 5.848], [8.307, 4.652, 3.906], [1.95, 5.289, 6.248], [4.373, 3.881, 0.974], [9.373, 7.723, 9.606], [8.139, 9.75, 0.972], [2.378, 1.261, 0.872], [6.328, 1.774, 9.71], [4.148, 4.596, 3.612], [5.9, 8.301, 6.358], [3.865, 1.402, 8.489], [7.226, 9.688, 4.58], [9.648, 6.672, 7.165], [1.297, 0.077, 8.603], [6.136, 1.584, 7.091], [8.702, 2.061, 7.853], [8.607, 4.3, 6.62], [9.565, 2.446, 0.748], [6.972, 6.894, 4.471], [6.561, 4.565, 8.951], [1.112, 2.926, 6.986], [4.143, 1.268, 3.786], [4.403, 6.467, 8.747], [9.691, 0.358, 3.316], [0.518, 6.988, 4.868], [8.867, 5.053, 0.941], [7.294, 2.444, 2.595], [2.494, 9.029, 3.436], [1.988, 7.803, 7.173], [6.914, 7.008, 8.362], [5.603, 9.374, 8.598], [8.701, 2.169, 4.842], [8.114, 9.282, 7.6], [3.393, 3.059, 5.91], [3.565, 0.041, 5.9], [3.714, 6.317, 1.607], [6.199, 5.262, 2.106]], "Si": [[7.654, 3.183, 3.993], [3.682, 9.744, 4.302], [1.14, 6.707, 6.351], [4.586, 5.053, 2.115], [0.062, 4.001, 0.5], [9.565, 3.371, 7.508], [1.969, 9.848, 0.112], [5.439, 1.103, 8.525], [9.251, 8.555, 1.004], [5.749, 5.779, 8.204], [6.721, 8.514, 7.746], [0.17, 1.37, 4.527], [6.318, 8.357, 4.772], [2.476, 3.914, 6.92]]}}, "structure_relaxed_by_dft": {"cubic_cell_side_angstrom": 9.956, "positions_angstrom": {"Mg": [[8.714, 6.003, 8.919], [8.298, 1.3, 9.644], [2.085, 0.913, 6.99], [8.022, 5.955, 2.454], [3.651, 8.22, 8.202], [0.074, 8.576, 7.927], [8.731, 5.919, 5.394], [3.156, 2.731, 9.874], [5.694, 5.177, 4.734], [0.569, 8.465, 3.584], [6.439, 3.553, 0.818], [7.754, 0.5, 2.798], [8.074, 0.811, 6.328], [4.912, 1.842, 5.575], [3.081, 5.399, 9.883], [3.541, 8.151, 1.975], [6.802, 3.556, 7.086], [3.065, 2.998, 3.92], [0.791, 1.474, 1.981]], "O": [[1.608, 4.234, 0.821], [6.364, 3.251, 4.999], [3.108, 8.732, 0.121], [5.719, 5.263, 6.671], [9.881, 4.302, 8.791], [4.91, 8.615, 3.936], [0.777, 9.334, 1.171], [1.25, 2.308, 3.801], [9.092, 7.668, 2.353], [3.0, 4.077, 8.409], [0.432, 0.494, 5.855], [8.33, 4.642, 3.893], [1.944, 5.307, 6.28], [4.379, 3.886, 0.977], [9.411, 7.71, 9.611], [8.159, 9.74, 0.967], [2.365, 1.269, 0.881], [6.344, 1.772, 9.698], [4.143, 4.613, 3.61], [5.924, 8.289, 6.369], [3.866, 1.387, 8.516], [7.239, 9.677, 4.588], [9.638, 6.689, 7.143], [1.255, 0.102, 8.625], [6.127, 1.564, 7.089], [8.685, 2.072, 7.846], [8.608, 4.305, 6.602], [9.563, 2.451, 0.739], [6.969, 6.892, 4.45], [6.542, 4.558, 8.95], [1.107, 2.915, 6.966], [4.141, 1.274, 3.805], [4.395, 6.458, 8.719], [9.691, 0.365, 3.321], [0.549, 7.011, 4.86], [8.851, 5.054, 0.911], [7.307, 2.44, 2.602], [2.501, 9.05, 3.429], [1.97, 7.829, 7.183], [6.927, 7.004, 8.379], [5.593, 9.362, 8.604], [8.69, 2.152, 4.862], [8.113, 9.294, 7.629], [3.395, 3.067, 5.91], [3.536, 0.036, 5.914], [3.722, 6.317, 1.604], [6.199, 5.259, 2.121]], "Si": [[7.662, 3.18, 3.998], [3.676, 9.751, 4.316], [1.14, 6.726, 6.349], [4.59, 5.053, 2.116], [0.055, 4.004, 0.485], [9.565, 3.372, 7.492], [1.957, 9.865, 0.114], [5.442, 1.096, 8.53], [9.268, 8.544, 1.006], [5.755, 5.777, 8.198], [6.727, 8.508, 7.768], [0.167, 1.366, 4.537], [6.329, 8.352, 4.782], [2.47, 3.918, 6.92]]}}, "run_times": ["a learned potential's quench at 7 K/ps in LAMMPS, 4 melts to a run, 4 runs (401 atoms): 3,658 to 3,706 s each on 4 vCPUs (AMD EPYC).", "a learned potential's quench of 6 small cells in LAMMPS (80 atoms): 215 s on 4 vCPUs (AMD EPYC).", "r²SCAN relaxation, 6 runs (78 to 80 atoms): 11 to 20 s each on 16 vCPUs (AMD EPYC).", "r²SCAN single point, 6 runs (78 to 80 atoms): 5 to 7 s each on 16 vCPUs (AMD EPYC).", "HSE06 single point, 6 runs (78 to 80 atoms): 12 to 16 s each on 16 vCPUs (AMD EPYC)."]}